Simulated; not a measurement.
{"formula": "Hg2SnF6", "space_group": "P-1", "property": "orbital make-up of the electronic states", "method": {"name": "r²SCAN+rVV10, with Löwdin's projections of the states", "program": "our DFT code", "known_error": "In our tests on 61 crystals, our DFT code and VASP agreed within 0.05 eV on a centre and 1 point on a share nine times in ten, but another choice of orbitals often changes a share by 10 to 60% of itself, and typically moves a centre by 0.1 eV, or by 0.3 for an early metal's d and 0.7 for a metal's p."}, "notes": ["Our DFT code projects the states on free atoms' orbitals, made orthogonal by Löwdin's method, and our own script averages over energy, so counts and shares are approximate.", "A shell's centre is the mean energy of the middle 80% of its filled states, over all its element's atoms, and its marks are the means around their 10% and 90% points. Its count includes its share of the bonds, so a formally empty shell has one too.", "What a shell has below the lowest energy that is counted, as in the 2s bands of N, O and F, is left out, so its count can be short.", "Energies are from the valence-band top, and states are counted down to −12 eV, or −17 for Hg 5d and Sn 5s. A shell may have gaps between its marks, so its centre is a mean and needn't be a level. Weight in a distant band can pull a mark far out, and the centre too.", "The shares of the highest filled and the lowest empty state are means over any states that are degenerate with them. Those within 0.3 eV can differ, since a flatter band nearby can outweigh that state.", "These states are calculated without spin–orbit coupling, which would split Hg 5d and Sn 5p.", "The remaining notes are on the crystal's structure and ground state.", "The gap of a halide in r²SCAN+rVV10 is typically 25 to 35% too narrow, by our tests."], "caution": "Some of these results are doubtful; see the notes after them.", "values": {"filled_shells": {"Hg 5d": {"electrons_per_atom": 9.9, "centre_eV": -4.52, "lower_mark_eV": -5.9, "upper_mark_eV": -2.9}, "Sn 5s": {"electrons_per_atom": 0.5, "centre_eV": -7.41, "lower_mark_eV": -7.7, "upper_mark_eV": -5.0}, "Sn 5p": {"electrons_per_atom": 0.7, "centre_eV": -4.8, "lower_mark_eV": -6.1, "upper_mark_eV": -3.2}, "F 2p": {"electrons_per_atom": 5.7, "centre_eV": -3.52, "lower_mark_eV": -5.8, "upper_mark_eV": -2.3}}, "shares_within_0.3_eV_of_the_valence_band_top_percent": {"F 2p": 28, "Hg 5d": 4, "Sn 5p": 1, "the rest": 67}, "shares_within_0.3_eV_of_the_conduction_band_bottom_percent": {"Sn 5s": 16, "F 2p": 12, "Hg 5d": 3, "Sn 5p": 2, "the rest": 67}, "shares_of_the_highest_filled_state_percent": {"F 2p": 28, "Hg 5d": 5, "the rest": 68}, "shares_of_the_lowest_empty_state_percent": {"Sn 5s": 19, "F 2p": 12, "Hg 5d": 3, "the rest": 66}}, "structure": {"cell": {"a": 5.176, "b": 5.853, "c": 4.986, "alpha": 79.82, "beta": 95.21, "gamma": 77.13}, "sites": [["Hg", "2i", 0.3824, 0.3493, 0.4277], ["Sn", "1a", 0, 0, 0], ["F", "2i", 0.0568, 0.3013, 0.796], ["F", "2i", 0.1924, 0.062, 0.3402], ["F", "2i", 0.3443, 0.8214, 0.9292]], "relaxed_in": "r²SCAN+rVV10", "starting_structure": "a guess, made by putting other elements into another crystal's structure, and relaxing or resizing it with learned potentials"}, "ground_state": {"method": "r²SCAN+rVV10", "program": "our DFT code", "energy_above_hull_meV_per_atom": 0, "magnetic_order": "none"}, "notes_on_the_results": {"notes": ["The rest of the states lies in shells that aren't named, such as most elements' outer s, or in no orbital, as between the atoms. At the valence-band top and conduction-band bottom it is so large that the named shells are a poor description. Most metals' empty p shells aren't projected on, so their neighbours' counts and shares take in part of that weight.", "The remaining notes are on the crystal's structure and ground state.", "The crystal's relaxation moved far from the starting structure."]}, "run_times": {"this_property": ["Our DFT code, r²SCAN+rVV10 single point with density of states (9 atoms, 5×5×5 k-mesh, 1,320-point k-mesh for the density of states): 21 s on 16 vCPUs (AMD EPYC)."]}}